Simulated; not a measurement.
{"material": "Fd-3m YNi₂(100) on Cmc2₁ K₂Se₃(010)", "family": "metals on semiconductors and insulators", "design": {"substrate": "K2Se3", "film": "YNi2", "fit": 1}, "method": "One abrupt interface between two stoichiometric slabs in vacuum, at 0 K, with the film strained to the substrate. Indices are on the axes of each space group's standard setting. Each crystal was relaxed beforehand in r²SCAN+rVV10 in VASP. The learned potential PET-MAD ranked its faces and endings, and with D3 chose the arrangement, and but for magnetic metals and some other magnets set the film's thinning and inner displacements and each slab's far face, which DFT holds as they are. r²SCAN+rVV10 in our DFT code (PAW, 480 eV, dipole correction) relaxed up to 6 Å on each side of the interface, and the same atoms of each slab alone, for up to three pairs of endings. The values are those of the pair with the highest work of separation less the cost of its two cuts, which is the potential's less what the bare slabs gain in DFT. Band edges are those of the unstrained bulk crystals in HSE06, plus any spin–orbit shift from r²SCAN in VASP, lined up by the atoms' potentials in each slab's middle, and followed to the interface along any field there.", "check_against_measurements": {"summary": "The barriers were compared with published measurements on 249 pairs, whatever face was measured and with a pair's two barriers related by its measured gap, and were 0.45 eV off for electrons and 0.53 for holes (root mean square), with the largest misses on wide gaps. Their differences between two substrates under one metal beat predicting none, though for electrons only narrowly without the gaps of over 5 eV, but those between two metals on one substrate didn't: they were 0.44 eV off against 0.38, though 70% of those measured at 0.2 eV or more had the right sign. The works were compared with those of 62 pairs, mostly from liquid drops on ceramics or glass and then raised by 28% (the median by which the solid metals' calculated surface energies exceed their liquids' measured surface tensions), and were 0.76 J/m² too high on average, most of all on nitrides, SiC and diamond, and their differences were worse than predicting none (1.04 against 0.54 J/m²). The dipole is unchecked. Where two metals' barriers were calculated to differ by 0.65 eV or more, the measured difference was typically a third of that, so a ranking of metals is the calculation's, and may not hold in real contacts. The 25 electron barriers that were calculated at 0.6 eV or less, with 1.5 eV or more for holes, were 0.5 eV too low on average. About a fifth of the library was added after this comparison: most of its magnets, ordered alloys and semimetals, every crystal of over 24 atoms, and those with Pr, Nd or a noble gas. Eleven electron barriers with those metals, seven of them Cr's, were then 0.77 eV off, or 0.43 without Cr on BN, which was 2.2 eV too low. Three more were stopped unfinished.", "properties": {"electron barrier": {"bar": "missed, with an error in a change of substrate of 0.63 eV, against a bar of 0.40 and 1.31 for predicting no change", "least_change_taken_as_resolved": "0.65 eV"}, "hole barrier": {"bar": "missed, with an error in a change of substrate of 0.80 eV, against a bar of 0.40 and 1.71 for predicting no change", "least_change_taken_as_resolved": "0.8 eV"}}, "failed": {"a barrier's change between two metals on one substrate": "an error of 0.44 eV, against a bar of 0.40 and 0.38 for predicting no change", "work of separation": "an error in a change of 1.04 J/m², against a bar of 0.45 and 0.54 for predicting no change"}}, "known_limit": "Against measurements of liquid metals on crystals with a gap, this method's works of separation did worse than predicting no change. They are those of ideal, clean faces, and can be many times the measured ones, above all on diamond, SiC and nitrides.", "warnings": ["Nothing tests how far the two crystals would react in time, or whether this interface could be grown. Other faces, endings or oxygen contents can give very different values."], "caution": "Some of these results are doubtful; see the notes after them.", "substrate": {"formula": "K2Se3", "space_group": "Cmc2_1", "lattice_lengths_A": [7.626, 10.361, 7.578], "face": "(010)", "cells_in_the_ending": 1, "outer_planes_before_relaxing": "Se, Se₂ at 0.5 Å, K₂ at 1.2 Å", "on_the_relaxed_bare_face": "each element's outermost atom lies at a depth of 0.0 Å for Se and 1.1 Å for K", "hse06_gap_eV": 1.48, "r2scan_rvv10_gap_without_spin_orbit_coupling_eV": 0.92, "spin_orbit_coupling_included": true, "bare_ionisation_energy_eV": 5.33, "bare_electron_affinity_eV": 3.84}, "film": {"formula": "YNi2", "space_group": "Fd-3m", "lattice_lengths_A": [7.101, 7.101, 7.101], "face": "(100)", "cells_in_the_ending": 1, "outer_planes_before_relaxing": "Y, Ni₂ at 0.9 Å, Y at 1.8 Å, Ni₂ at 2.7 Å", "on_the_relaxed_bare_face": "each element's outermost atom lies at a depth of 0.0 Å for Y and 2.1 Å for Ni", "note": "The lattice lengths are the unstrained crystal's, and the bare levels the strained film's.", "bare_work_function_eV": 2.66}, "fit": "5 cells of YNi₂(100) on 2 of K₂Se₃(010), with [031] along [101], in 115.6 Å² and 205 atoms; the film is strained by −4.0% and −4.5% in the plane and +4.4% along its normal", "values": {"electron_barrier_eV": 0.04, "hole_barrier_eV": 1.44, "work_of_separation_J_per_m2": 2.74, "shortest_distance_across_A": 2.28, "interface_dipole_eV": -1.22}, "standard_errors": {"electron_barrier_eV": 0.2, "hole_barrier_eV": 0.2, "interface_dipole_eV": 0.2}, "definitions": {"electron_barrier_eV": "The substrate's conduction edge less the Fermi level.", "hole_barrier_eV": "The Fermi level less the substrate's valence edge.", "work_of_separation_J_per_m2": "The energy to part the interface into two relaxed slabs, with the film still strained.", "shortest_distance_across_A": "The shortest distance between an atom of the substrate and one of the film.", "interface_dipole_eV": "How far joining raises the film's levels against the substrate's, from where a common vacuum level puts them.", "standard_errors": "Rough allowances for tied endings, a field in a slab, charge in r²SCAN's bands or a semimetal's gap on the k-mesh. They aren't statistical, and leave out the method's own error."}, "search": ["the learned potential PET-MAD, with D3's dispersion, relaxed 32 placings of 4 pairs of endings, and has a work of separation of 2.83 J/m² for this one", "K₂Se₃ ends, before relaxing and in one cell of its face, in Se, Se₂ at 0.5 Å, K₂ at 1.2 Å", "YNi₂ ends, before relaxing and in one cell of its face, in Y, Ni₂ at 0.9 Å, Y at 1.8 Å, Ni₂ at 2.7 Å"], "other_endings": ["in the same DFT with YNi₂ ending in Ni₂, Y at 0.9 Å, Ni₂ at 1.8 Å, Y at 2.7 Å, which ranks 0.27 J/m² behind: electron barrier 0.19 eV, hole barrier 1.29 eV, dipole −0.04 eV and work of separation 2.46 J/m², with a bare work function of 4.00 eV for YNi₂ and Ni–Se nearest across (its joined cell's furthest atom, of Se, moved 3.46 Å; less sure, for charge in r²SCAN's own bands, states deep in a bare slab's gap, a rearranged joined cell and the start of a reaction or of mixing)"], "bonding": "shortest distance across 2.28 Å (Ni–Se, the film's atom first); contacts within 1.17 times their covalent radii and 0.7 Å of both atoms' shortest: Ni–Se 3.5 per nm² at 2.28–2.65 Å, Y–Se 13.0 per nm² at 2.77–3.39 Å", "structure": {"cell_A": [[7.578, 7.626, 0.0], [-7.578, 7.626, 0.0], [0.0, 0.0, 53.76]], "symbols": "Se Se Se K K K K Se Se Se Se Se Se K K K K Se Se Se Se Se Se K K K K Se Se Se Se Se Se K K K K Se Se Se Se Se Se K K K K Se Se Se Se Se Se K K K K Se Se Se Se Se Se K K K K Se Se Se Se Se Se K K K K Se Se Se Se Se Se K K K K Se Se Se Se Se Se K K K K Se Se Se Ni Ni Y Ni Ni Y Ni Ni Y Ni Ni Y Ni Ni Y Ni Ni Y Ni Ni Y Ni Ni Y Ni Ni Y Ni Ni Y Ni Ni Y Ni Ni Y Ni Ni Y Ni Ni Y Ni Ni Y Ni Ni Y Ni Ni Y Ni Ni Y Ni Ni Y Ni Ni Y Ni Ni Y Ni Ni Y Ni Ni Y Ni Ni Y Ni Ni Y Ni Ni Y Ni Ni Y Ni Ni Y Ni Ni Y Ni Ni Y Ni Ni Y Ni Ni Y Ni Ni Y Ni Ni Y Ni Ni Y", "substrate_atoms": 100, "positions_from_the_learned_potential_A": [[-2.23, 11.45, 7.33], [-1.03, 13.38, 7.99], [-1.04, 9.51, 7.97], [1.6, 3.81, 8.39], [4.04, 7.63, 8.77], [0.03, 7.64, 10.54], [-2.07, 11.44, 10.58], [-4.91, 9.56, 11.11], [2.66, 5.69, 11.11], [1.28, 3.81, 11.66], [-2.54, 7.63, 12.54], [-1.13, 9.49, 13.07], [-1.13, 13.38, 13.07], [1.68, 7.63, 13.69], [-3.77, 11.44, 13.86], [0.02, 3.81, 15.58], [-2.11, 7.63, 15.75], [2.66, 5.76, 16.37], [-4.92, 9.49, 16.37], [-6.33, 7.63, 16.9], [-2.54, 11.44, 17.72], [-1.13, 13.3, 18.25], [-1.13, 9.57, 18.25], [1.68, 3.81, 18.87], [-3.77, 7.63, 19.04], [0.02, 7.63, 20.76], [-2.11, 11.44, 20.93], [-4.92, 9.57, 21.55], [2.66, 5.68, 21.55], [1.25, 3.81, 22.08], [-2.54, 7.63, 22.9], [-1.13, 9.49, 23.43], [-1.13, 13.38, 23.43], [1.68, 7.63, 24.06], [-3.77, 11.44, 24.22], [0.02, 3.81, 25.94], [-2.11, 7.63, 26.11], [2.66, 5.76, 26.73], [-4.92, 9.49, 26.73], [-6.34, 7.62, 27.27], [-2.48, 11.41, 28.19], [-1.13, 13.34, 28.74], [-1.05, 9.54, 28.78], [1.68, 3.84, 29.11], [-3.67, 7.66, 29.23], [-0.53, 7.12, 31.35], [-1.67, 11.44, 31.37], [-4.61, 10.0, 31.8], [4.83, 5.55, 33.75], [-0.54, 2.57, 33.81], [-2.23, 3.83, 7.33], [-1.03, 5.75, 7.99], [-1.04, 1.88, 7.97], [1.6, 11.44, 8.39], [-3.54, 7.63, 8.77], [-7.55, 7.64, 10.54], [-2.07, 3.81, 10.58], [2.67, 9.56, 11.11], [-4.91, 5.69, 11.11], [1.28, 11.44, 11.66], [5.04, 7.63, 12.54], [-1.13, 1.87, 13.07], [-1.13, 5.76, 13.07], [-5.9, 7.63, 13.69], [-3.77, 3.81, 13.86], [0.02, 11.44, 15.58], [5.47, 7.63, 15.75], [-4.92, 5.76, 16.37], [2.66, 9.49, 16.37], [1.25, 7.63, 16.9], [-2.54, 3.81, 17.72], [-1.13, 5.68, 18.25], [-1.13, 1.95, 18.25], [1.68, 11.44, 18.87], [3.81, 7.63, 19.04], [-7.56, 7.63, 20.76], [-2.11, 3.81, 20.93], [2.66, 9.57, 21.55], [-4.92, 5.68, 21.55], [1.25, 11.44, 22.08], [5.04, 7.63, 22.9], [-1.13, 1.87, 23.43], [-1.13, 5.76, 23.43], [-5.9, 7.63, 24.06], [-3.77, 3.81, 24.22], [0.02, 11.44, 25.94], [5.47, 7.63, 26.11], [-4.92, 5.76, 26.73], [2.66, 9.49, 26.73], [1.22, 7.63, 27.28], [-2.62, 3.9, 28.09], [-1.06, 5.68, 28.57], [-1.26, 1.95, 28.47], [1.68, 11.49, 29.2], [3.71, 7.49, 29.27], [0.48, 0.61, 30.52], [5.02, 10.19, 31.25], [2.01, 8.89, 32.31], [-3.35, 5.47, 32.0], [0.76, 13.81, 32.65], [-2.06, 9.75, 46.43], [0.19, 8.99, 46.43], [-2.45, 12.42, 46.22], [-0.55, 10.54, 44.75], [-1.32, 8.2, 44.75], [-3.21, 10.14, 43.98], [0.97, 11.28, 42.97], [-1.33, 12.05, 42.97], [-0.94, 9.37, 42.07], [-3.59, 8.99, 41.14], [-2.83, 11.28, 41.14], [-0.16, 11.65, 40.17], [-2.11, 9.8, 39.3], [0.13, 9.03, 39.41], [-2.35, 12.68, 38.14], [-0.68, 10.5, 37.44], [-1.38, 8.26, 37.49], [-3.28, 10.13, 36.4], [0.92, 11.32, 35.71], [-1.39, 11.84, 35.52], [2.08, 11.48, 33.35], [2.49, 8.22, 46.43], [4.74, 7.46, 46.43], [2.1, 10.89, 46.22], [4.0, 9.02, 44.75], [3.22, 6.68, 44.75], [1.34, 8.61, 43.98], [-2.06, 2.12, 42.97], [3.22, 10.52, 42.97], [3.61, 7.85, 42.07], [0.96, 7.47, 41.14], [1.72, 9.75, 41.14], [4.4, 10.17, 40.12], [2.52, 8.24, 39.42], [4.73, 7.46, 39.4], [1.96, 10.47, 38.04], [4.01, 8.94, 37.4], [3.28, 6.76, 37.5], [-0.19, 8.98, 35.01], [-2.07, 2.1, 35.56], [3.31, 10.64, 35.64], [3.39, 7.96, 34.79], [-3.58, 5.17, 46.43], [-1.33, 4.41, 46.43], [-3.96, 7.84, 46.22], [-2.06, 5.97, 44.75], [-2.84, 3.63, 44.75], [-4.72, 5.56, 43.98], [-0.55, 6.7, 42.97], [-2.84, 7.47, 42.97], [-2.45, 4.8, 42.07], [2.48, 12.04, 41.14], [-4.35, 6.7, 41.14], [-1.64, 7.03, 40.2], [-3.62, 5.12, 39.28], [-1.28, 4.41, 39.31], [-3.95, 7.84, 38.46], [-2.08, 5.91, 37.52], [-2.79, 3.64, 37.44], [-4.79, 5.55, 36.52], [-0.59, 6.52, 35.75], [-2.8, 7.42, 35.7], [-2.21, 4.89, 34.49], [0.97, 3.65, 46.43], [-4.36, 10.51, 46.43], [0.58, 6.32, 46.22], [2.49, 4.44, 44.75], [1.71, 2.1, 44.75], [-0.18, 4.04, 43.98], [4.0, 5.18, 42.97], [1.7, 5.95, 42.97], [2.1, 3.27, 42.07], [-0.56, 2.89, 41.14], [0.2, 5.18, 41.14], [2.83, 5.54, 40.16], [0.94, 3.69, 39.34], [-4.33, 10.56, 39.32], [0.73, 6.77, 38.1], [2.48, 4.43, 37.52], [1.74, 2.12, 37.61], [-0.09, 3.99, 36.74], [3.87, 5.19, 35.76], [1.66, 6.04, 35.72], [2.11, 3.89, 34.07], [-0.55, 14.32, 46.43], [-5.87, 5.94, 46.43], [-0.93, 1.74, 46.22], [-6.61, 7.49, 44.75], [0.19, 12.78, 44.75], [5.89, 7.09, 43.98], [-5.09, 8.23, 42.97], [0.19, 1.37, 42.97], [0.58, 13.95, 42.07], [5.51, 5.94, 41.14], [6.26, 8.23, 41.14], [-6.31, 8.65, 40.19], [-0.52, 14.29, 39.4], [1.73, 13.5, 39.29], [-1.08, 1.29, 38.01], [-6.59, 7.42, 37.51], [0.2, 12.79, 37.47], [-0.46, 14.35, 35.12], [-5.04, 8.22, 35.89], [0.49, 1.58, 35.63], [-4.51, 7.71, 33.38]], "relaxed_positions_A": [[-2.23, 11.45, 7.33], [-1.03, 13.38, 7.99], [-1.04, 9.51, 7.97], [1.6, 3.81, 8.39], [4.04, 7.63, 8.77], [0.03, 7.64, 10.54], [-2.07, 11.44, 10.58], [-4.91, 9.56, 11.11], [2.66, 5.69, 11.11], [1.28, 3.81, 11.66], [-2.54, 7.63, 12.54], [-1.13, 9.49, 13.07], [-1.13, 13.38, 13.07], [1.68, 7.63, 13.69], [-3.77, 11.44, 13.86], [0.02, 3.81, 15.58], [-2.11, 7.63, 15.75], [2.66, 5.76, 16.37], [-4.92, 9.49, 16.37], [-6.33, 7.63, 16.9], [-2.54, 11.44, 17.72], [-1.13, 13.3, 18.25], [-1.13, 9.57, 18.25], [1.68, 3.81, 18.87], [-3.77, 7.63, 19.04], [0.02, 7.63, 20.76], [-2.11, 11.44, 20.93], [-4.92, 9.57, 21.55], [2.66, 5.68, 21.55], [1.25, 3.81, 22.08], [-2.54, 7.63, 22.9], [-1.13, 9.49, 23.43], [-1.13, 13.38, 23.43], [1.68, 7.63, 24.06], [-3.77, 11.44, 24.22], [0.02, 3.81, 25.94], [-2.11, 7.63, 26.11], [2.66, 5.76, 26.73], [-4.92, 9.49, 26.73], [-6.35, 7.62, 27.23], [-2.47, 11.41, 28.18], [-1.13, 13.37, 28.7], [-1.04, 9.52, 28.74], [1.68, 3.83, 29.13], [-3.66, 7.64, 29.25], [-0.54, 7.18, 31.37], [-1.67, 11.45, 31.4], [-4.62, 9.99, 31.77], [4.8, 5.61, 33.73], [-0.51, 2.6, 33.86], [-2.23, 3.83, 7.33], [-1.03, 5.75, 7.99], [-1.04, 1.88, 7.97], [1.6, 11.44, 8.39], [-3.54, 7.63, 8.77], [-7.55, 7.64, 10.54], [-2.07, 3.81, 10.58], [2.67, 9.56, 11.11], [-4.91, 5.69, 11.11], [1.28, 11.44, 11.66], [5.04, 7.63, 12.54], [-1.13, 1.87, 13.07], [-1.13, 5.76, 13.07], [-5.9, 7.63, 13.69], [-3.77, 3.81, 13.86], [0.02, 11.44, 15.58], [5.47, 7.63, 15.75], [-4.92, 5.76, 16.37], [2.66, 9.49, 16.37], [1.25, 7.63, 16.9], [-2.54, 3.81, 17.72], [-1.13, 5.68, 18.25], [-1.13, 1.95, 18.25], [1.68, 11.44, 18.87], [3.81, 7.63, 19.04], [-7.56, 7.63, 20.76], [-2.11, 3.81, 20.93], [2.66, 9.57, 21.55], [-4.92, 5.68, 21.55], [1.25, 11.44, 22.08], [5.04, 7.63, 22.9], [-1.13, 1.87, 23.43], [-1.13, 5.76, 23.43], [-5.9, 7.63, 24.06], [-3.77, 3.81, 24.22], [0.02, 11.44, 25.94], [5.47, 7.63, 26.11], [-4.92, 5.76, 26.73], [2.66, 9.49, 26.73], [1.21, 7.63, 27.24], [-2.61, 3.93, 28.13], [-1.05, 5.72, 28.56], [-1.28, 1.95, 28.48], [1.67, 11.48, 29.24], [3.69, 7.5, 29.29], [0.51, 0.55, 30.44], [5.08, 10.18, 31.33], [1.96, 8.94, 32.35], [-3.34, 5.49, 32.0], [0.74, 13.82, 32.64], [-2.06, 9.74, 46.49], [0.19, 8.98, 46.49], [-2.45, 12.41, 46.28], [-0.55, 10.54, 44.81], [-1.32, 8.2, 44.8], [-3.21, 10.13, 44.04], [0.97, 11.27, 43.02], [-1.33, 12.04, 43.03], [-0.94, 9.37, 42.13], [-3.59, 8.99, 41.2], [-2.83, 11.27, 41.2], [-0.15, 11.65, 40.16], [-2.11, 9.8, 39.34], [0.13, 9.01, 39.44], [-2.35, 12.72, 38.09], [-0.71, 10.52, 37.43], [-1.37, 8.27, 37.49], [-3.26, 10.1, 36.37], [0.91, 11.35, 35.71], [-1.41, 11.85, 35.52], [2.09, 11.51, 33.37], [2.48, 8.22, 46.49], [4.74, 7.46, 46.49], [2.1, 10.89, 46.28], [4.0, 9.01, 44.81], [3.22, 6.67, 44.8], [1.34, 8.61, 44.04], [-2.06, 2.12, 43.02], [3.22, 10.52, 43.03], [3.61, 7.84, 42.13], [0.96, 7.46, 41.2], [1.72, 9.75, 41.2], [4.38, 10.17, 40.14], [2.51, 8.23, 39.46], [4.73, 7.46, 39.44], [1.93, 10.39, 37.97], [4.02, 8.92, 37.41], [3.23, 6.77, 37.5], [-0.11, 8.98, 35.03], [-2.06, 2.1, 35.61], [3.34, 10.68, 35.64], [3.39, 7.96, 34.83], [-3.58, 5.17, 46.49], [-1.33, 4.41, 46.49], [-3.97, 7.84, 46.28], [-2.06, 5.96, 44.81], [-2.84, 3.62, 44.8], [-4.72, 5.56, 44.04], [-0.55, 6.69, 43.02], [-2.84, 7.47, 43.03], [-2.45, 4.79, 42.13], [2.48, 12.04, 41.2], [-4.35, 6.7, 41.2], [-1.64, 7.03, 40.25], [-3.6, 5.13, 39.32], [-1.28, 4.4, 39.35], [-3.93, 7.84, 38.47], [-2.08, 5.9, 37.53], [-2.78, 3.64, 37.48], [-4.76, 5.54, 36.55], [-0.57, 6.54, 35.76], [-2.79, 7.41, 35.7], [-2.2, 4.91, 34.48], [0.97, 3.64, 46.49], [-4.36, 10.51, 46.49], [0.58, 6.31, 46.28], [2.49, 4.44, 44.81], [1.71, 2.1, 44.8], [-0.18, 4.03, 44.04], [4.0, 5.17, 43.02], [1.7, 5.94, 43.03], [2.1, 3.27, 42.13], [-0.56, 2.88, 41.2], [0.2, 5.17, 41.2], [2.85, 5.52, 40.19], [0.94, 3.67, 39.37], [-4.32, 10.55, 39.34], [0.69, 6.7, 38.16], [2.48, 4.42, 37.53], [1.75, 2.12, 37.61], [-0.08, 3.97, 36.7], [3.86, 5.15, 35.75], [1.65, 6.02, 35.75], [2.16, 3.89, 34.07], [-0.55, 14.32, 46.49], [-5.87, 5.93, 46.49], [-0.93, 1.74, 46.28], [-6.61, 7.49, 44.81], [0.19, 12.77, 44.8], [5.89, 7.08, 44.04], [-5.09, 8.22, 43.02], [0.19, 1.37, 43.03], [0.58, 13.94, 42.13], [5.51, 5.94, 41.2], [6.26, 8.22, 41.2], [-6.31, 8.65, 40.22], [-0.51, 14.29, 39.43], [1.74, 13.5, 39.32], [-1.06, 1.33, 38.06], [-6.58, 7.41, 37.52], [0.22, 12.81, 37.49], [-0.45, 14.32, 35.12], [-5.05, 8.22, 35.88], [0.43, 1.52, 35.67], [-4.51, 7.73, 33.38]], "largest_force_eV_per_A": 0.032}, "notes_on_the_results": {"warnings": ["Alone, the slab of K₂Se₃ has states deep in its gap, as a face that isn't fully reconstructed does. Its bare levels, the dipole and the work may therefore be far from a real surface's, and so may the line-up where the crystals hardly bond.", "The Fermi level has reached r²SCAN's own conduction band, whose carriers hold it back, so the barriers are less sure. The edges are read just behind the relaxed atoms.", "The joined cell has rearranged, moving an atom of Se in K₂Se₃ by 2.8 Å and an atom of Y in YNi₂ by 3.9 Å, and another search could end elsewhere.", "The crystals have begun to react or mix, and the values include that. These atoms have lost at least half of their shortest bonds to their own crystal, and are bonded to the other: 4 Se of K₂Se₃ (from Se to Y), 2 Se of K₂Se₃ (from Se to Ni) and 2 Y of YNi₂ (from Ni to Se).", "Alone, the slab of YNi₂ has rearranged, moving an atom of Y by 3.6 Å. Its bare levels are that slab's, and the work is measured against it."]}, "run_times": ["structure search with the learned potential PET-MAD and D3 (205 atoms): 507 s on 16 vCPUs (Intel Xeon).", "r²SCAN+rVV10 potentials and edges of a bulk crystal in our DFT code (10 atoms): 14 s on 16 vCPUs (AMD EPYC).", "HSE06 band edges of a bulk crystal in our DFT code (10 atoms): 18 s on 16 vCPUs (AMD EPYC).", "r²SCAN+rVV10 relaxation of a slab in our DFT code, 5 runs (100 to 205 atoms): 223 to 1,555 s each on 16 vCPUs (AMD EPYC, Intel Xeon).", "r²SCAN+rVV10 single point of a slab in our DFT code, 2 runs (205 atoms): 620 to 1,836 s each on 60 vCPUs (AMD EPYC).", "r²SCAN+rVV10 single point of a slab in our DFT code, 3 runs (100 to 105 atoms): 171 to 369 s each on 16 vCPUs (AMD EPYC, Intel Xeon)."]}